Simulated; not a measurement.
{"reaction": "Si(CH3)3(NHSi(CH3)3) + Si(OH)(CH3)(OSiH3)2 → Si(CH3)(OSiH3)2(OSi(CH3)3) + Si(CH3)3(NH2)", "site": "Si(OH)(CH3)(OSiH3)2 stands for a silanol beside a methyl. The surface is a low-k SiOCH.", "what": "Exchange. It breaks Si–N and H–O, and makes Si–O and H–N.", "about": "In area-selective deposition, unwanted growth often starts at a few sites or flaws of the surface that should stay bare. This is one first reaction at such a site, of a precursor, a fragment of one, an inhibitor, a co-reactant or a by-product. The second reactant is a small molecule that stands for one site of a surface, and its other groups only cap the bonds that would go on into the solid. It's free in the gas, so it lacks the solid's stiffness, crowding and neighbouring sites, and a cap that bends round and binds can set a value or a trend. Each molecule is taken as a monomer, though some dimerise, as many of Al's do. The entropies and rates are those of two free molecules, so they don't give a chance of sticking to a surface. The reaction was listed by rule, so the same pair may react faster in another way, and its molecules may never have been made. A complex may be held by a cap, and needn't be the lowest. Formulas show which atoms were joined at the start, and no multiple bonds.", "method": {"program": "PySCF 2.15.1, in Gaussian basis sets with density fitting. Elements beyond Kr have scalar-relativistic core potentials, and lighter ones no relativity.", "search": "The learned potential OrbMol-v2 searched each molecule's shapes, conformers and spins. It sought the path from random guesses with the bonds half made, and by drawing the free molecules together, and followed each saddle down on both sides. Isomers of one complex are taken to interconvert freely.", "structures": "The lowest few forms of each molecule and the lowest path's saddles were relaxed in ωB97X-D3(BJ), in def2-TZVP with def2-SVP on C and H. So were that path's intermediates, and the reactants' complex and the deepest one where the potential binds them by over 34 kJ/mol, in one whole spin. That functional also gave the harmonic vibrations (by finite differences), the dipoles, the Mayer bond orders and the Hirshfeld charges, whose free atoms are spherical, spin-restricted Hartree–Fock ones.", "energies": "Single points on those structures in def2-TZVPD, with no counterpoise correction. ωB97M-V is the main method, and each molecule has the spin that is lowest in it. Open shells are unrestricted, and so is a singlet saddle, pair's complex or molecule with a partly filled d shell, where ωB97X-D3(BJ) finds that lower. Those states were tested for stability only in that functional, from which the others start. The d⁰ molecules of Cr, Ru and Os were tested too, unless a doubt says otherwise, but are taken as open shells only where all four functionals prefer that by 8 kJ/mol or more, since exact exchange favours it. Other singlet molecules are restricted and untested. r²SCAN has no exact exchange, and usually puts barriers too low. Spin–orbit coupling is left out, but for the levels of free O, OH and halogen atoms, which are from separate first-order PBE0 runs in our DFT code.", "thermal_terms": "Ideal gases at 1 bar, of rigid rotors with unscaled harmonic vibrations, each in one conformer. The entropy of modes under about 100 cm⁻¹ is damped by Grimme's formula. All the methods share these terms.", "rates": "Transition-state theory from the free reactants over each saddle, with Eckart's tunnelling. That is in series with their meeting, as hard spheres 5 Å across, and with the products' parting, by detailed balance with such a meeting (or for a single product, with its falling apart at kT/h). They're forward rates, in the limit of high pressure, with any complex in a steady state. An error of 10 kJ/mol changes one eightfold at 300 °C. The shared entropies' error can be tenfold too, and isn't in the spread."}, "known_errors": ["Against measurements on small molecules, ωB97M-V missed three of our five marks. Its reaction enthalpies are off by 7 kJ/mol on average (8%) in 27 cases with no transition metal, which passed, and by 20 (24%) in 14 with one, which missed. Its 16 rates of abstraction are off threefold on average, which passed. Its 12 other rates are off twentyfold, and their changes between like cases by 106%, which missed. The worst are its only two of transition metals: Ti(NMe2)4 with NH3 is ten million times too slow, for no known reason, and Fe(CO)4 with H2, which changes spin, 20,000 times too fast. Its 20 activation energies are off by 7 kJ/mol (42%), which missed. In that order CCSD(T), which lacks that Ti case, is off by 6%, 16%, elevenfold, eightfold and 21%. Four more cases have no calculated rate. Nearly all the rates are of silanes and germanes, and none is of Mo, W, Ru, Rh or Ir, nor of an exchange between centres, a silylation, an addition to an oxo or a transfer of O.", "In 47 random cases with a rate, most of them small, a separate search from other random starts gave one over ten times higher in 1 (2%), by 300,000 times, and over ten times lower in 2.", "DFT refines only the potential's lowest saddle for a stage, unless that fails. ", "No site's model was checked against a measurement on a surface. So a small difference between two sites may be chance."], "molecules": {"Si(CH3)3(NHSi(CH3)3)": {"spin": "singlet", "reacting_bonds": ["Si–N 1.73 Å, order 1.08"], "charges_e": ["Si +0.42"], "dipole_D": 0.46, "symmetry_number": 2}, "Si(OH)(CH3)(OSiH3)2": {"spin": "singlet", "reacting_bonds": ["H–O 0.96 Å, order 0.93"], "dipole_D": 0.54, "symmetry_number": 1}, "Si(CH3)(OSiH3)2(OSi(CH3)3)": {"spin": "singlet", "reacting_bonds": ["Si–O 1.66 Å, order 1.05"], "charges_e": ["Si +0.46"], "dipole_D": 1.05, "symmetry_number": 1}, "Si(CH3)3(NH2)": {"spin": "singlet", "reacting_bonds": ["H–N 1.01 Å, order 0.95"], "dipole_D": 0.75, "symmetry_number": 1}}, "reaction_enthalpy_at_298_K_kJ_mol": {"ωB97M-V": -61.2, "PW6B95-D3(BJ)": -64.1, "PBE0-D3(BJ)": -58.8, "r²SCAN-D4": -62.7, "range": "5.3 kJ/mol, 9% of their mean size", "signs": "agree"}, "of_which_zero_point_kJ_mol": 2.4, "reaction_entropy_at_298_K_J_mol_K": -11.5, "ωB97M-V_reaction_free_energy_at_1_bar_kJ_mol": {"100 °C": -57.0, "200 °C": -55.9, "300 °C": -54.8, "400 °C": -53.7}, "paths": [{"whole_spin": "singlet", "tries": 224, "path": "The lowest found. A lower one may exist.", "stages": [{"saddle_between": "the reactants' complex and the products' complex, by descents on the potential, whose saddle is like this one", "imaginary_mode_cm-1": "166i", "enthalpy_over_the_free_reactants_at_298_K_kJ_mol": {"ωB97M-V": 57.5, "PW6B95-D3(BJ)": 57.1, "PBE0-D3(BJ)": 54.8, "r²SCAN-D4": 56.5, "range": "2.7 kJ/mol, 5% of their mean size", "signs": "agree"}, "of_which_zero_point_kJ_mol": 12.5, "entropy_at_298_K_J_mol_K": -237.7, "parting": ["Si–N 1.89 Å, order 0.78", "H–O 1.67 Å, order 0.13"], "forming": ["Si–O 2.29 Å, order 0.32", "H–N 1.05 Å, order 0.81"], "charge_on_the_first_reactants_atoms_e": 0.35, "structure_Å": "C 0.00 0.00 0.00; H -0.22 -0.87 0.64; H -0.88 0.66 -0.02; H 0.82 0.58 0.45; Si 0.53 -0.53 -1.71; C 2.33 -0.42 -2.20; H 2.43 -0.11 -3.25; H 2.86 -1.37 -2.06; H 2.83 0.37 -1.61; C 0.19 -2.40 -1.72; H 0.42 -2.87 -2.69; H 0.82 -2.89 -0.96; H -0.86 -2.65 -1.46; N -0.56 -0.14 -3.19; H -0.16 -0.62 -3.99; Si -2.37 -0.35 -3.24; C -3.02 1.05 -4.27; H -2.76 2.02 -3.82; H -4.11 1.00 -4.35; H -2.60 1.03 -5.29; C -2.65 -2.00 -4.07; H -2.22 -2.01 -5.09; H -2.21 -2.83 -3.50; H -3.73 -2.19 -4.17; C -3.07 -0.32 -1.52; H -4.16 -0.48 -1.59; H -2.90 0.66 -1.05; H -2.65 -1.10 -0.88; C 0.72 3.77 0.00; H 0.61 3.07 0.84; H 1.80 3.96 -0.15; H 0.24 4.72 0.26; Si -0.02 3.06 -1.55; O 0.62 1.72 -2.11; H -0.28 0.87 -3.23; O 0.04 4.24 -2.72; Si 0.48 3.99 -4.27; H -0.28 2.86 -4.89; H 0.17 5.22 -5.05; H 1.93 3.69 -4.40; O -1.66 2.85 -1.27; Si -2.88 3.93 -1.36; H -3.19 4.28 -2.77; H -4.09 3.29 -0.76; H -2.58 5.18 -0.61"}], "lowest_complexes_found": [{"what": "the reactants' complex", "enthalpy_over_the_free_reactants_at_298_K_kJ_mol": {"ωB97M-V": -41.1, "PW6B95-D3(BJ)": -41.2, "PBE0-D3(BJ)": -46.8, "r²SCAN-D4": -43.1, "range": "5.7 kJ/mol, 13% of their mean size", "signs": "agree"}, "entropy_at_298_K_J_mol_K": -207.9, "parting": ["Si–N 1.75 Å, order 0.99", "H–O 0.98 Å, order 0.85"], "forming": ["Si–O 3.67 Å, order 0.02", "H–N 1.87 Å, order 0.09"], "charge_on_the_first_reactants_atoms_e": 0.09}]}], "rates": {"°C": [100, 200, 300, 400], "log10_rate_constant_cm3_per_molecule_and_s": {"ωB97M-V": [-27.0, -25.2, -24.0, -23.2], "PW6B95-D3(BJ)": [-26.9, -25.1, -23.9, -23.1], "PBE0-D3(BJ)": [-26.6, -24.9, -23.7, -22.9], "r²SCAN-D4": [-26.8, -25.1, -23.9, -23.1], "range": [0.4, 0.3, 0.3, 0.3]}, "ωB97M-V_log10_chance_per_collision": [-17.4, -15.6, -14.5, -13.7], "ωB97M-V_limited_at_300_°C_by": "a saddle", "ωB97M-V_tunnelling_factor_at_the_highest_saddle": [1.0, 1.0, 1.0, 1.0]}, "run_times": ["search over shapes, conformers and spins, with the learned potential OrbMol-v2, 2 runs (28 to 29 atoms): 100 to 266 s each on 16 vCPUs (AMD EPYC).", "ωB97X-D3(BJ) relaxations and vibrations, and single points in four functionals, in PySCF, 3 runs (16 to 28 atoms): 289 to 2,268 s each on 8 vCPUs (AMD EPYC, Intel Xeon).", "search over shapes, conformers and spins, with the learned potential OrbMol-v2, 2 runs (16 to 17 atoms): 22 to 109 s each on 4 vCPUs (AMD EPYC, Intel Xeon).", "ωB97X-D3(BJ) relaxations and vibrations, and single points in four functionals, in PySCF (29 atoms): 3,114 s on 16 vCPUs (AMD EPYC).", "search for a reaction's path, with the learned potential OrbMol-v2 (45 atoms): 1,600 s on 16 vCPUs (Intel Xeon).", "ωB97X-D3(BJ) saddle search and vibrations, and single points in four functionals, in PySCF (45 atoms): 13,930 s on 32 vCPUs (Intel Xeon).", "ωB97X-D3(BJ) relaxation of a complex, its vibrations, and single points in four functionals, in PySCF (45 atoms): 14,314 s on 32 vCPUs (AMD EPYC).", "search for a reaction's path, with the learned potential OrbMol-v2 (45 atoms): 1,967 s on 32 vCPUs (AMD EPYC)."]}